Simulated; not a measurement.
{"series": "Ordered monolayers: R–PO(OH)₂ → RPO₃* + H₂; bare Ag(111); 3.47 molecules per nm²", "what_changes": "the tail", "about": "These values are gathered from the members' own records, and the series may have further members that aren't given here. A pair of members is compared in the methods that have both. The methods disagree on it if two put it in opposite orders, each by more than any stated margin, and it's otherwise too close to tell if one is within that margin. Signs are counted likewise. A percentage is null where the mean size is within the margin. Agreement between methods doesn't show that they're right.", "quantities": [{"quantity": "the energy of the equation, per molecule, in eV", "methods_and_checks": ["Plane-wave PAW DFT in VASP 6.6.1, at 0 K with no vibrations. rev-vdW-DF2 relaxed the structures, and r²SCAN+rVV10, optB88-vdW and BEEF-vdW are single points on those. These calculations missed our marks against measured monolayers, as their changes of work function are off by 69 to 87%, mostly too negative, and their energies are unchecked. A second, harder search of 55 random layers found a packing over 0.1 eV lower for 3 of them, by up to 0.3 eV (16%). It moved their changes of work function, which depend strongly on the packing, by about 0.14 eV (12%) on average, and by up to 1.6 eV."], "members": [{"member": "R = butyl", "rev-vdW-DF2": -0.16, "r²SCAN+rVV10": -0.5, "optB88-vdW": -0.49, "BEEF-vdW": -0.02}, {"member": "R = phenyl", "rev-vdW-DF2": -0.21, "r²SCAN+rVV10": -0.56, "optB88-vdW": -0.54, "BEEF-vdW": -0.06}, {"member": "R = octyl", "rev-vdW-DF2": -0.46, "r²SCAN+rVV10": -0.79, "optB88-vdW": -0.92, "BEEF-vdW": -0.26}, {"member": "R = 1H,1H,2H,2H-perfluorodecyl", "rev-vdW-DF2": -0.54, "r²SCAN+rVV10": -1.02, "optB88-vdW": -1.22, "BEEF-vdW": -0.61}, {"member": "R = dodecyl", "rev-vdW-DF2": -0.79, "r²SCAN+rVV10": -1.11, "optB88-vdW": -1.4, "BEEF-vdW": -0.56}, {"member": "R = octadecyl", "rev-vdW-DF2": -1.29, "r²SCAN+rVV10": -1.6, "optB88-vdW": -2.1, "BEEF-vdW": -1.02}], "agreement": {"margin": 0.1, "all methods": {"on_each_member's_sign": {"agree": 4, "disagree": 0, "too_close_to_tell": 2}, "on_each_pair's_order": {"agree": 12, "disagree": 0, "too_close_to_tell": 3}}, "r²SCAN+rVV10 against rev-vdW-DF2": {"on_each_member's_sign": {"agree": 6, "disagree": 0}, "on_each_pair's_order": {"agree": 12, "disagree": 0, "too_close_to_tell": 3}, "mean_difference": -0.355, "mean_absolute_difference_as_percent_of_the_mean_size": 61.7, "mean_absolute_difference_in_changes_between_members_as_percent_of_their_mean_size": 12.7}, "optB88-vdW against rev-vdW-DF2": {"on_each_member's_sign": {"agree": 6, "disagree": 0}, "on_each_pair's_order": {"agree": 13, "disagree": 0, "too_close_to_tell": 2}, "mean_difference": -0.537, "mean_absolute_difference_as_percent_of_the_mean_size": 93.3, "mean_absolute_difference_in_changes_between_members_as_percent_of_their_mean_size": 48.2}, "BEEF-vdW against rev-vdW-DF2": {"on_each_member's_sign": {"agree": 4, "disagree": 0, "too_close_to_tell": 2}, "on_each_pair's_order": {"agree": 12, "disagree": 0, "too_close_to_tell": 3}, "mean_difference": 0.153, "mean_absolute_difference_as_percent_of_the_mean_size": 30.7, "mean_absolute_difference_in_changes_between_members_as_percent_of_their_mean_size": 27.0}}}, {"quantity": "the change of work function, in eV", "methods_and_checks": ["Plane-wave PAW DFT in VASP 6.6.1, at 0 K with no vibrations. rev-vdW-DF2 relaxed the structures, and r²SCAN+rVV10, optB88-vdW and BEEF-vdW are single points on those. These calculations missed our marks against measured monolayers, as their changes of work function are off by 69 to 87%, mostly too negative, and their energies are unchecked. A second, harder search of 55 random layers found a packing over 0.1 eV lower for 3 of them, by up to 0.3 eV (16%). It moved their changes of work function, which depend strongly on the packing, by about 0.14 eV (12%) on average, and by up to 1.6 eV."], "members": [{"member": "R = butyl", "rev-vdW-DF2": 0.07, "r²SCAN+rVV10": 0.23, "optB88-vdW": 0.09, "BEEF-vdW": 0.37}, {"member": "R = phenyl", "rev-vdW-DF2": -0.03, "r²SCAN+rVV10": 0.13, "optB88-vdW": 0.02, "BEEF-vdW": 0.26}, {"member": "R = octyl", "rev-vdW-DF2": 0.16, "r²SCAN+rVV10": 0.32, "optB88-vdW": 0.21, "BEEF-vdW": 0.45}, {"member": "R = 1H,1H,2H,2H-perfluorodecyl", "rev-vdW-DF2": 2.12, "r²SCAN+rVV10": 2.29, "optB88-vdW": 2.18, "BEEF-vdW": 2.43}, {"member": "R = dodecyl", "rev-vdW-DF2": 0.11, "r²SCAN+rVV10": 0.26, "optB88-vdW": 0.16, "BEEF-vdW": 0.39}, {"member": "R = octadecyl", "rev-vdW-DF2": 0.1, "r²SCAN+rVV10": 0.26, "optB88-vdW": 0.14, "BEEF-vdW": 0.39}], "agreement": {"margin": 0.3, "all methods": {"on_each_member's_sign": {"agree": 1, "disagree": 0, "too_close_to_tell": 5}, "on_each_pair's_order": {"agree": 5, "disagree": 0, "too_close_to_tell": 10}}, "r²SCAN+rVV10 against rev-vdW-DF2": {"on_each_member's_sign": {"agree": 1, "disagree": 0, "too_close_to_tell": 5}, "on_each_pair's_order": {"agree": 5, "disagree": 0, "too_close_to_tell": 10}, "mean_difference": 0.16, "mean_absolute_difference_as_percent_of_the_mean_size": 37.1, "mean_absolute_difference_in_changes_between_members_as_percent_of_their_mean_size": 0.9}, "optB88-vdW against rev-vdW-DF2": {"on_each_member's_sign": {"agree": 1, "disagree": 0, "too_close_to_tell": 5}, "on_each_pair's_order": {"agree": 5, "disagree": 0, "too_close_to_tell": 10}, "mean_difference": 0.045, "mean_absolute_difference_as_percent_of_the_mean_size": 10.4, "mean_absolute_difference_in_changes_between_members_as_percent_of_their_mean_size": 2.1}, "BEEF-vdW against rev-vdW-DF2": {"on_each_member's_sign": {"agree": 1, "disagree": 0, "too_close_to_tell": 5}, "on_each_pair's_order": {"agree": 5, "disagree": 0, "too_close_to_tell": 10}, "mean_difference": 0.293, "mean_absolute_difference_as_percent_of_the_mean_size": 68.0, "mean_absolute_difference_in_changes_between_members_as_percent_of_their_mean_size": 1.6}}}]}